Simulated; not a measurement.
{"series": "Adsorption of N on wurtzite ZnO(10-10)", "what_changes": "how the surface is ended", "about": "These values are gathered from the members' own records, and the series may have further members that aren't given here. A pair of members is compared in the methods that have both. The methods disagree on it if two put it in opposite orders, each by more than any stated margin, and it's otherwise too close to tell if one is within that margin. Signs are counted likewise. A percentage is null where the mean size is within the margin. Agreement between methods doesn't show that they're right.", "quantities": [{"quantity": "adsorption energy, in eV", "methods_and_checks": ["Plane-wave PAW DFT, with one adsorbate in a periodic slab's cell. A learned potential proposed the poses, r²SCAN+rVV10 relaxed the best, and the other functionals took its lowest structure, which they relaxed again on metals and left as it was elsewhere, so another form may be lower in them. Each value is for the lowest structure found in which the adsorbate stays whole, counted from the clean slab and the free adsorbate, and is negative for binding. A member that reacted in every start, or in effect in its lowest structure, is missing. Reactions weren't searched for and no barrier was calculated, so a member with no remark on a lower product may be only metastable too. Members can also differ in their cell, as each one's coverage shows, and unlike surfaces in their slab's thickness and in how fully they're ended."], "members": [{"member": "bare wurtzite ZnO(10-10)", "note": "0.7 per nm²; N bonded to the surface's O at 1.33 Å, with 3 Zn–O bonds of the slab opened; its class is unchecked against measurements", "r²SCAN+rVV10": -1.86, "rev-vdW-DF2": -2.36, "RPBE-D3": -2.3, "HSE06-D3": -1.83, "ωB97M-V": -1.66}, {"member": "fluorinated wurtzite ZnO(10-10), with 11.9 F per nm²", "note": "0.7 per nm²; N bonded to the surface's O at 1.36 Å, with 2 Zn–O bonds of the slab opened, reaching below the outermost atoms; counted from a metastable form of the clean slab; its class is unchecked against measurements", "r²SCAN+rVV10": -1.66, "rev-vdW-DF2": -2.04, "RPBE-D3": -1.84, "HSE06-D3": -1.63, "ωB97M-V": -1.54}, {"member": "hydroxylated wurtzite ZnO(10-10), with 3.0 terminal OH, 3.0 bridging OH and 3.0 H₂O per nm²", "note": "0.7 per nm²; N bonded to the surface's Zn at 1.95 Å, hydrogen-bonded, with 1 Zn–O bond of the slab opened, reaching below the outermost atoms; the search also met a lower product of a reaction, at -1.33 eV in r²SCAN+rVV10; that product may have a partly filled band, so its energy may depend more than usual on the coverage; its class is unchecked against measurements", "r²SCAN+rVV10": -0.96, "rev-vdW-DF2": -1.26, "RPBE-D3": -1.08, "HSE06-D3": -0.97, "ωB97M-V": -0.81}], "agreement": {"margin": 0.05, "all methods": {"on_each_member's_sign": {"agree": 3, "disagree": 0}, "on_each_pair's_order": {"agree": 3, "disagree": 0}}, "rev-vdW-DF2 against r²SCAN+rVV10": {"on_each_member's_sign": {"agree": 3, "disagree": 0}, "on_each_pair's_order": {"agree": 3, "disagree": 0}, "mean_difference": -0.393, "mean_absolute_difference_as_percent_of_the_mean_size": 26.3, "mean_absolute_difference_in_changes_between_members_as_percent_of_their_mean_size": 22.2}, "RPBE-D3 against r²SCAN+rVV10": {"on_each_member's_sign": {"agree": 3, "disagree": 0}, "on_each_pair's_order": {"agree": 3, "disagree": 0}, "mean_difference": -0.247, "mean_absolute_difference_as_percent_of_the_mean_size": 16.5, "mean_absolute_difference_in_changes_between_members_as_percent_of_their_mean_size": 35.6}, "HSE06-D3 against r²SCAN+rVV10": {"on_each_member's_sign": {"agree": 3, "disagree": 0}, "on_each_pair's_order": {"agree": 3, "disagree": 0}, "mean_difference": 0.0167, "mean_absolute_difference_as_percent_of_the_mean_size": 1.6, "mean_absolute_difference_in_changes_between_members_as_percent_of_their_mean_size": 4.4}, "ωB97M-V against r²SCAN+rVV10": {"on_each_member's_sign": {"agree": 3, "disagree": 0}, "on_each_pair's_order": {"agree": 3, "disagree": 0}, "mean_difference": 0.157, "mean_absolute_difference_as_percent_of_the_mean_size": 10.5, "mean_absolute_difference_in_changes_between_members_as_percent_of_their_mean_size": 8.9}}}]}